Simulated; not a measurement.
{"formula": "RaCoCm2S5", "space_group": "I4/mcm", "property": "magnetic ground state among collinear orders", "method": {"name": "r²SCAN", "program": "dft", "known_error": "On compounds of Ce, Yb and the actinides in our tests, it told rightly whether a magnet has a net moment or is an antiferromagnet in 29 of 41, and gave moments to 30 of 43 that have no magnetic order."}, "notes": ["The moments are spins alone, and a site's is that within a sphere whose radius is about 0.4 of its atom's shortest bond.", "A label such as S2 counts that element's sites, in the structure's order.", "The values with spin–orbit coupling rest on a further run, with no atom moved and the spins started along c. All the others leave it out.", "Nearly all the compounds of Cm and Ra from which the hull is built are copies of like elements' compounds, so a missing competing phase is likelier than usual."], "caution": "Some of these results are doubtful; see the notes after them.", "structure": {"cell": {"a": 7.821, "c": 13.601}, "sites": [["Ra", "4a", 0, 0, 0.25], ["Co", "4b", 0, 0.5, 0.25], ["Cm", "8h", 0.1632, 0.6632, 0], ["S", "4c", 0, 0, 0], ["S", "16l", 0.1449, 0.6449, 0.3675]], "relaxed_in": "r²SCAN", "starting_structure": "a guess, made by putting other elements into another crystal's structure, with its cell estimated from like compounds, by learned potentials and a fit to DFT's volumes"}, "values": {"magnetic_order": "antiferromagnetic", "kind_of_order_is_decided_in_this_method": true, "net_moment_μB_per_formula_unit": 0.0, "site_moments_μB": {"Co": [2.28, -2.28], "Cm": [6.71, -6.71], "S2": [0.07, -0.07]}, "with_spin_orbit": {"sizes_of_spin_moments_μB": {"Co": 2.28, "Cm": 6.54}}, "without_it_on_the_same_k_points": {"sizes_of_spin_moments_μB": {"Co": 2.28, "Cm": 6.71}}, "list_of_orders": [{"order": "the ground state's order (spins opposed in none of the Cm–Cm pairs at 3.63 Å, all of the Cm–Co pairs at 3.86 Å, all of the Cm–Cm pairs at 4.14 Å, none of the Cm–Co pairs at 5.05 Å and none of the Cm–Cm pairs at 5.85 Å)", "energy_meV_per_magnetic_atom": -27}, {"order": "Cm opposed to Co (spins opposed in none of the Cm–Cm pairs at 3.63 Å, all of the Cm–Co pairs at 3.86 Å, none of the Cm–Cm pairs at 4.14 Å, all of the Cm–Co pairs at 5.05 Å and none of the Cm–Cm pairs at 5.85 Å)", "energy_meV_per_magnetic_atom": -20}, {"order": "spins opposed in none of the Cm–Cm pairs at 3.63 Å, half of the Cm–Co pairs at 3.86 Å, all of the Cm–Cm pairs at 4.14 Å, half of the Cm–Co pairs at 5.05 Å and none of the Cm–Cm pairs at 5.85 Å", "energy_meV_per_magnetic_atom": -19.7}, {"order": "spins opposed in none of the Cm–Cm pairs at 3.63 Å, half of the Cm–Co pairs at 3.86 Å, half of the Cm–Cm pairs at 4.14 Å, all of the Cm–Co pairs at 5.05 Å and all of the Cm–Cm pairs at 5.85 Å", "energy_meV_per_magnetic_atom": -16.0}, {"order": "parallel spins", "energy_meV_per_magnetic_atom": 0}]}, "ground_state": {"method": "r²SCAN", "program": "dft", "energy_above_hull_meV_per_atom": 12}, "notes_on_the_results": {"notes": ["By their coarse meshes of k-points, the list's energies can be several meV off.", "Spins are parallel out to 3.61 Å, and opposed in all of the Cm–Co pairs at 3.85 Å and in all of the Cm–Cm pairs at 4.14 Å. The spins form alternating (100) layers, 1.4 Å apart. The pairs that S bridges at over 140° are Cm–S–Co at 5.04 Å (175°), all parallel; and Cm–S–Cm at 5.85 Å (180°), all parallel.", "This is the lowest state found from 15 collinear starts. The list's distances and energies, per Co or Cm atom, are from rougher runs with fewer k-points, on the structure relaxed from parallel spins. With the two compared states relaxed and with the full k-points, this state lies 28 meV per Co or Cm atom below parallel spins. The list leaves out further states, from −18.2 up.", "The ground state's band edges weren't searched for again with spin–orbit coupling, so its gap with that may be too wide.", "Without a U, the gap in r²SCAN of a compound with moments on an open d shell can be several times too narrow."]}}